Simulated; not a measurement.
{"formula": "Sr3CdTa2O9", "space_group": "C2", "property": "band gap", "method": {"name": "HSE06, without phonons or spin–orbit coupling, but for the values that name the coupling", "program": "dft"}, "notes": ["HSE06's band edges were sought on its k-mesh, at points where the ground state's bands lie at or near their edges, and where its own levels pointed to a narrower gap. So a place that symmetry doesn't fix is usually taken from those bands, and is only rough.", "The change that spin–orbit coupling makes to the gap is from HSE06 made self-consistent with it.", "Coordinates of k are in the reciprocal axes of the conventional cell."], "structure": {"cell": {"a": 9.788, "b": 5.811, "c": 7.198, "beta": 91.05}, "sites": [["Sr", "2a", 0, 0, 0], ["Sr", "4c", 0.1596, 0.5114, 0.6707], ["Cd", "2b", 0, 0.0171, 0.5], ["Ta", "4c", 0.1729, 0.5089, 0.169], ["O", "2a", 0, 0.4484, 0], ["O", "4c", 0.0728, 0.7436, 0.301], ["O", "4c", 0.1287, 0.2842, 0.3518], ["O", "4c", 0.1555, 0.0889, 0.7207], ["O", "4c", 0.227, 0.7508, 0.9698]], "relaxed_in": "r²SCAN", "starting_structure": "a guess, made by putting other elements into another crystal's structure, and relaxing or resizing it with learned potentials"}, "values": {"band_gap_eV": 5.27, "gap_type": "indirect", "valence_top_at": "near k = (0.47, 0.29, 0.17)", "conduction_bottom_at": "Γ", "least_direct_gap_eV": 5.47, "least_direct_gap_at": "near k = (0.33, 0, 0.42)", "band_gap_with_spin_orbit_eV": 5.15, "least_direct_gap_with_spin_orbit_eV": 5.4}, "ground_state": {"method": "r²SCAN", "program": "dft", "energy_above_hull_meV_per_atom": 2, "band_gap_eV": 4.21, "band_gap_with_spin_orbit_eV": 4.09, "magnetic_order": "none"}, "notes_on_the_results": {"on_the_method": {"known_error": "In our tests on 35 oxides of early transition metals to which it gave over 4 eV, HSE06's gap was always wider than the measured one, mostly an edge of absorption, by 1.0 eV on average."}}, "run_times": {"this_property": ["HSE06 single point with band energies, 2 runs (15 atoms): 20 s (18 k-points, bands at 4 k-points) and 31 s (36 k-points, bands at 8 k-points) on 16 vCPUs (Intel Xeon).", "HSE06+SOC single point with band energies (15 atoms, 18 k-points, bands at 4 k-points): 71 s on 16 vCPUs (AMD EPYC).", "Together these used 33 vCPU-minutes."]}}